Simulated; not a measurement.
{"formula": "YAg3Al2", "space_group": "Cmcm", "property": "plasma frequency and Fermi velocity", "method": {"name": "r²SCAN", "program": "The DFT code and BoltzTraP2 26.3.1", "known_error": "In our tests on 28 metals, its plasma frequencies missed the measured ones by 13% in the median and were mostly too high, most of all in the magnets Fe and FeSn, at 1.7 and 2.6 times the measured."}, "notes": ["BoltzTraP2 interpolated the bands from 1053 irreducible k-points. The sums over the Fermi surface are at 300 K, without spin–orbit coupling. The plasma frequency is Drude's, unscreened. All electrons are taken to have one mean free path λ, which isn't calculated. Correlations that make electrons heavier are left out."], "caution": "The crystal's structure or ground state is in some doubt; see the notes after the results.", "structure": {"cell": {"a": 9.877, "b": 8.474, "c": 5.55}, "sites": [["Y", "4c", 0, 0.1528, 0.25], ["Ag", "4c", 0, 0.5152, 0.25], ["Ag", "8g", 0.1623, 0.779, 0.25], ["Al", "8e", 0.2727, 0, 0]], "relaxed_in": "r²SCAN", "starting_structure": "a guess, made by putting other elements into a known structure and scaling its cell"}, "values": {"plasma_frequency_eV": 4.17, "rms_fermi_velocity_1e5_m_per_s": 5.1, "resistivity_times_mean_free_path_1e-16_ohm_m2": 16.4, "lowest_plasma_frequency_eV": 3.9, "highest_plasma_frequency_eV": 4.34, "resistivity_times_mean_free_path_along_best_axis_1e-16_ohm_m2": 15.2, "resistivity_times_mean_free_path_along_worst_axis_1e-16_ohm_m2": 17.4}, "ground_state": {"method": "r²SCAN", "program": "dft", "energy_above_hull_meV_per_atom": 105, "magnetic_order": "none"}, "notes_on_the_results": {"notes": ["The plasma frequency is 4.34 eV along a, 4.25 along b and 3.90 along c, with a root mean square of 4.17. On their own k-mesh, these sums have 0.50 states per eV and atom at the Fermi level.", "The resistivity times λ is 15.2 × 10⁻¹⁶ Ω m² along a, 16.7 along b and 17.4 along c, with a harmonic mean of 16.4.", "The remaining notes are on the crystal's structure and ground state.", "Another structure of this formula, one built by analogy with a form of CeAg₃Al₂, in space group Cmmm, lies 89 meV per atom below the crystal."]}, "run_times": {"this_property": ["r²SCAN single point with band energies, 7 runs (12 atoms, 192 k-points): from 10 s (bands at 64 k-points) to 2.2 min (bands at 1,053 k-points) on 16 vCPUs (Intel Xeon), summing to 3.6 min.", "BoltzTraP2, band interpolation and Boltzmann transport, 4 runs (12 atoms, 6 bands): from 5 s (64 irreducible k-points) to 16 s (1,053 irreducible k-points) on 4 vCPUs (AMD EPYC), summing to 35 s.", "Together these used 61 vCPU-minutes."]}}